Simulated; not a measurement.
{"property": "how strain changes a point defect's energies", "host": "polar Hf0.5Zr0.5O2 with its cations ordered", "formula": "HfZrO4", "defect": "F on a site of O paired with Ga on a site of Hf", "symbol": "F_O–Ga_Hf", "method": "Plane-wave PAW DFT, in a supercell of 144 sites with one k-point away from Γ, Gaussian smearing of 0.01 eV and no symmetry, at 0 K and without vibrations, dispersion or spin–orbit coupling. Each charge starts from its own lowest site, structure and spin, which a search of many sites, rebonded shapes and random moves had found in r²SCAN and HSE06, without strain and with an older build. HSE06 relaxed the atoms to 0.005 eV/Å without strain, and to 0.01 at each strain of the series. DD-r²SCAN and r²SCAN each moved the atoms again, without strain. Each method has its own lattice and elastic constants, and its cutoff's middle is 510 eV in HSE06, 570 eV in DD-r²SCAN and 570 eV in r²SCAN. DD-r²SCAN is a dielectric-dependent global hybrid on r²SCAN, whose 20.5% of exact exchange is the inverse of r²SCAN's optical permittivity. Each relaxed cell was searched for lower electronic states. A strained one starts from the unstrained structure and magnetic order, so another form may come lower under strain. Dipoles come from the stress less the perfect supercell's, averaged over the defect's own symmetry.", "known_error": "Against measurements, and as a share of their mean size, HSE06 missed the volumes of 12 dopants in Si, Ge, GaAs and diamond by 20% on average, the pressure shifts of 16 levels in Si, Ge, GaAs and InP by 19%, and the traceless dipoles of 6 defects in Si and diamond by 26%, with every clear sign right. Most of those levels' shifts are largely the band's own. No other host was checked, and so no oxide or nitride.", "definitions": "Strain and stress are positive in tension. The conventional cell's a lies along x and its b in the plane of x and y, and tensors are listed as xx, yy, zz, yz, xz and xy. The elastic dipole is minus the formation energy's slope in the strain, with the atoms' chemical potentials fixed. The relaxation volume is that energy's slope in the pressure, where 1 Å³ is 6.24 meV/GPa. It's the crystal's change of volume at a fixed number of sites. An atom's listed neighbours are only its nearest, and may leave out bonds that are over about a tenth longer. Under biaxial strain the crystal is a film on the named plane with a free face, and under uniaxial stress a bar along the named direction with free sides, both by linear elasticity. The values hold only for the printed form and its copies under the host's symmetry. Any form on an unlike site or along an unlike bond wasn't strained, though it can lie close in energy and have slopes of the other sign.", "notes": ["By the search it can also take the charge -2 and +1, at which it wasn't strained."], "host_crystal": {"space_group": "Pc", "a_b_c_Å": {"HSE06": [5.256, 5.046, 5.072], "DD-r²SCAN": [5.242, 5.034, 5.059], "r²SCAN": [5.265, 5.051, 5.078]}, "β_in_HSE06_degrees": 90.2, "volume_per_atom_Å3": {"HSE06": 11.21, "DD-r²SCAN": 11.13, "r²SCAN": 11.25}, "bulk_modulus_GPa": {"HSE06": 215, "DD-r²SCAN": 227, "r²SCAN": 214}, "elastic_constants_in_HSE06_GPa": {"C11": 370, "C12": 141, "C13": 105, "C22": 415, "C23": 132, "C25": 3, "C33": 406, "C35": 3, "C44": 95, "C46": -2, "C55": 88, "C66": 130}, "band_gap_eV": {"HSE06": 5.63, "DD-r²SCAN": 6.36, "r²SCAN": 4.47}, "gap_under_pressure_meV_per_GPa": {"HSE06": 10.9, "DD-r²SCAN": 13.5, "r²SCAN": 13.0}}, "states": [{"charge": 0, "net_spin_μB": 0, "structure_in_HSE06": {"point_group_within_0.1_Å": "1", "in_words": "One Ga has 4 O at 1.90 to 2.02 Å, and lies 0.17 Å from a site of Hf, which in the perfect crystal has 7 neighbours at a mean 2.15 Å. One F has 1 Hf at 2.07 Å, 1 Zr at 2.20 Å, 1 Ga at 2.43 Å and 1 O at 2.47 Å, and lies 0.18 Å from a site of O, which in the perfect crystal has 3 neighbours at a mean 2.11 Å.", "nearest_atoms_Å": ["Ga -0.98 0.56 0.45", "F 0.97 -0.56 -0.47", "O -1.71 -0.98 -0.40", "O -2.22 1.55 1.52", "O -0.31 -0.43 2.02", "O 0.06 1.70 -0.85", "Hf 1.83 -2.24 0.38", "Zr 1.44 0.62 -2.27"]}, "Bader_charges_and_volumes_in_HSE06": "Ga +2.03 e and 7.6 Å³; F -0.81 e and 11.2 Å³; the perfect host's Hf +2.78 e and 9.7 Å³; the perfect host's O -1.38 e and 11.9 Å³; the perfect host's Zr +2.74 e and 9.8 Å³", "elastic_dipole_eV": {"HSE06": [1.3, -2.4, -1.8, -1.4, 1.7, -4.2], "DD-r²SCAN": [0.6, -2.8, -2.0, -1.5, 1.6, -4.4], "r²SCAN": [1.1, -2.1, -1.6, -1.4, 1.4, -4.2]}, "relaxation_volume_Å3": {"HSE06": -0.6, "DD-r²SCAN": -0.9, "r²SCAN": -0.6}, "slopes_of_the_formation_energy": {"meV_per_%_of_biaxial_strain": {"(0 0 1)": {"HSE06": 1, "DD-r²SCAN": 9, "r²SCAN": 1}}, "meV_per_%_of_strain_under_uniaxial_stress": {"[1 0 0]": {"HSE06": -23, "DD-r²SCAN": -19, "r²SCAN": -20}}}}], "agreement_of_the_methods": "Each of the defect's volumes and slopes has 3 methods. Of the 3 that aren't close to zero, they agree on every sign, and their range is a median 35% of the largest size.", "series_in_HSE06": {"hydrostatic_pressure": {"volume_change_%": [-1.5, 0.0, 1.5], "pressure_GPa": [3.38, 0.0, -3.06], "band_gap_eV": [5.668, 5.627, 5.598], "charge_0": {"change_in_formation_energy_meV": [-17, 0, 2], "mean_distance_from_Ga_to_its_4_nearest_O_Å": [1.953, 1.952, 1.95], "mean_distance_from_F_to_its_1_nearest_Hf_Å": [2.064, 2.069, 2.074]}}, "biaxial_strain_on_(0 0 1)": {"strain_%": [-2.0, -1.0, 0.0, 1.0, 2.0], "stress_GPa": [-10.21, -4.89, 0.0, 4.36, 8.01], "volume_change_per_unit_strain": 1.42, "band_gap_eV": [5.648, 5.638, 5.627, 5.625, 5.643], "charge_0": {"change_in_formation_energy_meV": [-62, -15, 0, -20, -79], "mean_distance_from_Ga_to_its_4_nearest_O_Å": [1.967, 1.959, 1.952, 1.944, 1.935], "mean_distance_from_F_to_its_1_nearest_Hf_Å": [2.06, 2.065, 2.069, 2.073, 2.077]}}, "uniaxial_stress_along_[1 0 0]": {"strain_%": [-1.0, 0.0, 1.0], "stress_GPa": [-3.24, 0.0, 2.98], "volume_change_per_unit_strain": 0.55, "band_gap_eV": [5.607, 5.627, 5.648], "charge_0": {"change_in_formation_energy_meV": [18, 0, -31], "mean_distance_from_Ga_to_its_4_nearest_O_Å": [1.955, 1.952, 1.946], "mean_distance_from_F_to_its_1_nearest_Hf_Å": [2.072, 2.069, 2.066]}}}, "run_times": ["HSE06 relaxation and search for lower states of the perfect supercell, in the DFT code (144 atoms): 38 s on one H100.", "HSE06 relaxation and search for lower states, in the DFT code (144 atoms): 48 s on one H100.", "HSE06 relaxations and searches for lower states under strain of the perfect supercell, in the DFT code, 2 runs (144 atoms): 71 to 140 s each on one H200.", "HSE06 relaxations and searches for lower states under strain of the perfect supercell, in the DFT code (144 atoms): 72 s on one H100.", "HSE06 relaxations and searches for lower states under strain, in the DFT code (144 atoms): 260 s on one H100.", "DD-r²SCAN relaxation and search for lower states of the perfect supercell, in the DFT code (144 atoms): 51 s on one H100.", "DD-r²SCAN relaxation and search for lower states, in the DFT code (144 atoms): 60 s on one H100.", "r²SCAN relaxation and search for lower states of the perfect supercell, in the DFT code (144 atoms): 185 s on 8 vCPUs (AMD EPYC).", "r²SCAN relaxation and search for lower states, in the DFT code (144 atoms): 567 s on 8 vCPUs (Intel Xeon)."]}